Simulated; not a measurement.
{"material": "Fddd RuAl₂(111) on I-42d SiO₂(101)", "family": "junctions of semiconductors and insulators", "design": {"substrate": "SiO2 I-42d", "film": "RuAl2", "fit": 1}, "method": "One abrupt interface between two stoichiometric slabs in vacuum, at 0 K, with the film strained to the substrate. Indices are on the axes of each space group's standard setting. Each crystal was relaxed beforehand in r²SCAN+rVV10 in VASP. The learned potential PET-MAD ranked its faces and endings, and with D3 chose the arrangement, and but for magnetic metals and some other magnets set the film's thinning and inner displacements and each slab's far face, which DFT holds as they are. r²SCAN+rVV10 in our DFT code (PAW, 480 eV, dipole correction) relaxed up to 6 Å on each side of the interface, and the same atoms of each slab alone, for up to three pairs of endings. The values are those of the pair with the highest work of separation less the cost of its two cuts, which is the potential's less what the bare slabs gain in DFT. That pair's bare substrate is then looked up in a table, made once beforehand, of the slabs that this library's calculations relaxed for the same cut of that face. The lowest in the same cell and on the same k-mesh is taken, unless one on another mesh, or in a smaller cell that tiles this one, is clearly lower. Any with more paired anions is passed over. The table's slab is run as it stands, in this cell and on this k-mesh, and here it's 1.31 J/m² lower than the search's own. So the work of separation, the substrate's bare levels and the dipole are that slab's. The bare film is the search's own, and may not be its lowest. The field that carries the joined cell's band edges to the interface is still fitted with the search's own slab. Band edges are those of the unstrained bulk crystals in HSE06, plus any spin–orbit shift, lined up by the atoms' potentials in each slab's middle, and followed to the interface along any field there. The spin–orbit shifts of RuAl₂ are HSE06's own, on that build. They're how far the whole zone's edges move, against the mean potential, when the coupling is turned on.", "check_against_measurements": {"summary": "The valence offsets were compared with published measurements on 103 pairs, whatever face was measured, and the conduction offsets on 40, many of them derived from measured gaps. They were 0.91 and 0.93 eV off (root mean square). Half of the valence offsets were within 0.38 eV, but 19 missed by over 1 eV, and the worst by 3.9 eV. Sorted afterwards, those with a face that is said to be made neutral by a partly filled plane, or with a warning of a field, did no better than predicting no change, and those with a gap of over 6 eV were about 1.2 eV off. The work and the dipole are unchecked. About a fifth of the library was added after this comparison: most of its magnets, ordered alloys and semimetals, every crystal of over 24 atoms, and those with Pr, Nd or a noble gas.", "properties": {"valence offset": {"bar": "missed, with a mean error in a change of 0.92 eV, against a bar of 0.35 and 1.76 for predicting no change", "least_change_taken_as_resolved": "0.95 eV"}, "conduction offset": {"bar": "missed, with a mean error in a change of 0.70 eV, against a bar of 0.35 and 1.42 for predicting no change", "least_change_taken_as_resolved": "0.95 eV"}}}, "known_limit": "Our DFT code often warns that a k-mesh, which is shifted off Γ, lacks the crystal's symmetry. For 107 bulk crystals with that warning, the HSE06 gaps were within 0.1 eV of VASP's. Its effect on the slabs is untested.", "warnings": ["Nothing tests how far the two crystals would react in time, or whether this interface could be grown. Other faces, endings or oxygen contents can give very different values."], "caution": "Some of these results are doubtful; see the notes after them.", "substrate": {"formula": "SiO2", "space_group": "I-42d", "lattice_lengths_A": [4.886, 4.886, 7.298], "face": "(101)", "cells_in_the_ending": 2, "outer_planes_before_relaxing": "O, Si₂O₂ at 1.6 Å, O₂ at 2.0 Å, Si₂O₂ at 2.5 Å", "on_the_relaxed_bare_face": "each element's outermost atom lies at a depth of 0.0 Å for O and 1.2 Å for Si", "hse06_gap_eV": 7.83, "r2scan_rvv10_gap_without_spin_orbit_coupling_eV": 6.53, "spin_orbit_coupling_included": false, "bare_ionisation_energy_eV": 10.0, "bare_electron_affinity_eV": 2.17}, "film": {"formula": "RuAl2", "space_group": "Fddd", "lattice_lengths_A": [4.699, 7.963, 8.772], "face": "(111)", "cells_in_the_ending": 1, "outer_planes_before_relaxing": "Al, RuAl at 1.1 Å, RuAl at 2.3 Å", "on_the_relaxed_bare_face": "each element's outermost atom lies at a depth of 0.0 Å for Al and 1.1 Å for Ru", "note": "The lattice lengths are the unstrained crystal's, and the bare levels the strained film's.", "hse06_gap_eV": 0.59, "r2scan_rvv10_gap_without_spin_orbit_coupling_eV": 0.18, "spin_orbit_coupling_included": true, "bare_ionisation_energy_eV": 3.95, "bare_electron_affinity_eV": 3.36}, "fit": "4 cells of RuAl₂(111) on 4 of SiO₂(101), with [10-1] along [010], in 85.8 Å² and 264 atoms; the film is strained by −0.5% and −3.5% in the plane and +1.5% along its normal", "values": {"valence_offset_eV": 5.96, "conduction_offset_eV": -1.28, "work_of_separation_J_per_m2": 1.1, "shortest_distance_across_A": 1.88, "interface_dipole_eV": -0.09, "alignment": "straddling (type I), with the lower conduction edge in RuAl₂ and the higher valence edge in RuAl₂"}, "standard_errors": {}, "definitions": {"valence_offset_eV": "The film's valence edge less the substrate's.", "conduction_offset_eV": "The film's conduction edge less the substrate's.", "work_of_separation_J_per_m2": "The energy to part the interface into two relaxed slabs, with the film still strained.", "shortest_distance_across_A": "The shortest distance between an atom of the substrate and one of the film.", "interface_dipole_eV": "How far joining raises the film's levels against the substrate's, from where a common vacuum level puts them."}, "search": ["the learned potential PET-MAD, with D3's dispersion, relaxed 64 placings of 2 pairs of endings, and has a work of separation of 2.51 J/m² for this one, against its own bare slabs", "SiO₂(101) is made neutral by a partly filled outer plane, and ends, before relaxing and in 2 cells of its face, in O, Si₂O₂ at 1.6 Å, O₂ at 2.0 Å, Si₂O₂ at 2.5 Å", "RuAl₂ ends, before relaxing and in one cell of its face, in Al, RuAl at 1.1 Å, RuAl at 2.3 Å"], "other_endings": ["with SiO₂ ending in O, O at 0.4 Å, Si₂O at 0.9 Å, O₂ at 2.5 Å, the search's own cells rank 0.23 J/m² behind in the same DFT, and that pair was taken no further"], "bonding": "shortest distance across 1.88 Å (Al–O, the film's atom first); contacts within 1.17 times their covalent radii and 0.7 Å of both atoms' shortest: Al–O 5.8 per nm² at 1.88–2.08 Å, Ru–Si 1.2 per nm² at 2.32 Å, Ru–O 1.2 per nm² at 2.44 Å, Al–Si 1.2 per nm² at 2.47 Å", "structure": {"cell_A": [[4.886, 0.0, 0.0], [0.0, 17.565, 0.0], [0.0, 0.0, 56.0]], "symbols": "O Si Si O O O O O O Si Si O O Si Si O O O O O O Si Si O O Si Si O O O O O O Si Si O O Si Si O O O O O O Si Si O O Si Si O O O O O O Si Si O O Si Si O O O O O O Si Si O O Si Si O O O O O O Si Si O O Si Si O O O O O O Si Si O O Si Si O O O O O O Si Si O O Si Si O O O O O O Si Si O Al Al Ru Ru Al Al Al Al Ru Ru Al Al Al Al Ru Ru Al Al Al Al Ru Ru Al Al Al Al Ru Ru Al Al Al Al Ru Ru Al Al Al Al Ru Ru Al Al Al Al Ru Ru Al Al Al Al Ru Ru Al Al Al Al Ru Ru Al Al Al Al Ru Ru Al Al Al Al Ru Ru Al Al Al Al Ru Ru Al Al Al Al Ru Ru Al Al Al Al Ru Ru Al Al Al Al Ru Ru Al Al Al Al Ru Ru Al Al Al Al Ru Ru Al Al Al Al Ru Ru Al Al Al Al Ru Ru Al Al Al Al Ru Ru Al Al Al Al Ru Ru Al Al Al Al Ru Ru Al Al Al Al Ru Ru Al Al", "substrate_atoms": 120, "positions_from_the_learned_potential_A": [[2.98, 2.51, 6.77], [4.62, 6.59, 8.83], [2.4, 2.22, 8.16], [3.55, 5.54, 8.37], [1.16, 1.14, 8.34], [1.74, 3.58, 8.95], [4.25, 8.09, 8.86], [1.18, 6.15, 9.2], [3.54, 1.76, 9.31], [2.33, 4.97, 9.34], [4.84, 0.84, 9.32], [2.95, 5.14, 10.82], [0.5, 0.66, 10.83], [0.0, 0.63, 12.37], [2.44, 5.02, 12.37], [3.66, 8.36, 12.44], [1.22, 3.97, 12.44], [1.92, 6.46, 12.87], [4.36, 2.07, 12.87], [1.22, 0.16, 13.31], [3.66, 4.56, 13.31], [2.44, 7.9, 13.38], [4.89, 3.5, 13.38], [2.97, 7.82, 14.9], [0.53, 3.43, 14.9], [0.0, 3.35, 16.43], [2.44, 7.74, 16.43], [3.66, 2.3, 16.5], [1.22, 6.69, 16.5], [1.92, 0.39, 16.93], [4.36, 4.78, 16.93], [1.22, 2.88, 17.37], [3.66, 7.27, 17.37], [2.44, 1.83, 17.44], [4.89, 6.22, 17.44], [2.97, 1.75, 18.96], [0.53, 6.14, 18.96], [0.0, 6.06, 20.49], [2.44, 1.67, 20.49], [3.66, 5.01, 20.55], [1.22, 0.62, 20.55], [1.92, 3.11, 20.99], [4.36, 7.5, 20.99], [1.2, 5.6, 21.45], [3.67, 1.2, 21.47], [2.44, 4.56, 21.5], [0.01, 0.14, 21.48], [2.94, 4.61, 23.06], [0.66, 17.4, 22.94], [0.09, 17.43, 24.43], [2.81, 4.31, 24.62], [4.1, 7.46, 25.06], [1.78, 3.07, 24.83], [2.41, 5.54, 25.66], [4.5, 1.41, 24.62], [1.71, 8.17, 25.22], [4.24, 3.9, 25.28], [2.79, 7.29, 26.09], [0.33, 2.64, 25.37], [0.45, 2.04, 26.9], [2.98, 11.3, 6.77], [4.62, 15.37, 8.83], [2.4, 11.0, 8.16], [3.55, 14.32, 8.37], [1.16, 9.92, 8.34], [1.74, 12.36, 8.95], [4.25, 16.88, 8.86], [1.18, 14.93, 9.2], [3.54, 10.54, 9.31], [2.33, 13.75, 9.34], [4.84, 9.63, 9.32], [2.95, 13.92, 10.82], [0.5, 9.44, 10.83], [0.0, 9.41, 12.37], [2.44, 13.8, 12.37], [3.66, 17.14, 12.44], [1.22, 12.75, 12.44], [1.92, 15.24, 12.87], [4.36, 10.85, 12.87], [1.22, 8.95, 13.31], [3.66, 13.34, 13.31], [2.44, 16.68, 13.38], [4.89, 12.29, 13.38], [2.97, 16.6, 14.9], [0.53, 12.21, 14.9], [0.0, 12.13, 16.43], [2.44, 16.52, 16.43], [3.66, 11.08, 16.5], [1.22, 15.47, 16.5], [1.92, 9.18, 16.93], [4.36, 13.57, 16.93], [1.22, 11.66, 17.37], [3.66, 16.06, 17.37], [2.44, 10.61, 17.44], [4.89, 15.0, 17.44], [2.97, 10.53, 18.96], [0.53, 14.93, 18.96], [0.0, 14.85, 20.49], [2.44, 10.46, 20.49], [3.66, 13.8, 20.55], [1.22, 9.4, 20.55], [1.92, 11.89, 20.99], [4.36, 16.28, 20.99], [1.2, 14.38, 21.45], [3.65, 10.0, 21.45], [2.43, 13.34, 21.45], [4.87, 8.95, 21.5], [2.97, 13.28, 22.97], [0.39, 8.92, 23.09], [0.28, 8.59, 24.65], [2.25, 13.09, 24.37], [3.76, 16.41, 24.67], [0.91, 12.15, 24.22], [1.86, 14.53, 25.03], [4.71, 9.99, 25.55], [1.34, 17.19, 25.53], [3.31, 12.26, 25.29], [2.55, 15.91, 25.68], [4.8, 11.66, 25.39], [0.6, 12.27, 26.75], [4.3, 2.15, 49.23], [1.65, 0.29, 48.64], [4.07, 17.45, 48.15], [2.82, 2.51, 47.2], [0.41, 1.91, 46.92], [2.68, 0.22, 46.1], [1.47, 3.96, 45.65], [3.85, 2.24, 44.8], [1.4, 1.69, 44.42], [3.76, 17.5, 43.54], [2.53, 3.79, 43.22], [0.02, 2.07, 42.33], [2.46, 1.42, 41.93], [4.85, 17.26, 41.04], [3.62, 3.55, 40.72], [1.11, 1.81, 39.81], [3.54, 1.27, 39.49], [2.25, 3.94, 38.6], [4.7, 3.29, 38.2], [2.2, 1.57, 37.32], [4.63, 1.03, 36.99], [3.34, 3.68, 36.09], [0.89, 3.14, 35.76], [3.27, 1.42, 34.87], [0.83, 0.77, 34.47], [4.43, 3.44, 33.59], [1.98, 2.9, 33.26], [4.34, 1.15, 32.37], [1.9, 0.59, 32.01], [0.59, 3.27, 31.13], [3.03, 2.62, 30.74], [0.49, 0.9, 29.89], [2.93, 0.34, 29.52], [1.67, 2.98, 28.72], [4.03, 2.47, 28.27], [1.32, 0.42, 27.43], [3.08, 15.32, 49.23], [0.43, 13.46, 48.64], [2.85, 13.06, 48.15], [1.6, 15.69, 47.2], [4.07, 15.08, 46.92], [1.46, 13.4, 46.1], [0.25, 17.14, 45.65], [2.63, 15.41, 44.8], [0.18, 14.86, 44.42], [2.54, 13.11, 43.54], [1.31, 16.96, 43.22], [3.68, 15.24, 42.33], [1.24, 14.59, 41.93], [3.63, 12.87, 41.04], [2.4, 16.72, 40.72], [4.77, 14.98, 39.81], [2.32, 14.44, 39.49], [1.03, 17.11, 38.6], [3.48, 16.46, 38.2], [0.98, 14.74, 37.32], [3.41, 14.2, 36.99], [2.12, 16.86, 36.09], [4.56, 16.31, 35.76], [2.05, 14.59, 34.87], [4.49, 13.94, 34.47], [3.21, 16.61, 33.59], [0.76, 16.07, 33.26], [3.12, 14.33, 32.41], [0.66, 13.79, 32.01], [4.29, 16.44, 31.15], [1.88, 15.79, 30.73], [4.1, 14.09, 29.85], [1.7, 13.49, 29.7], [0.45, 16.09, 28.79], [2.93, 15.73, 28.09], [0.57, 13.93, 27.62], [1.86, 10.93, 49.23], [4.09, 9.07, 48.64], [1.62, 8.66, 48.15], [0.38, 11.3, 47.2], [2.85, 10.69, 46.92], [0.24, 9.0, 46.1], [3.91, 12.74, 45.65], [1.41, 11.02, 44.8], [3.84, 10.47, 44.42], [1.31, 8.72, 43.54], [0.09, 12.57, 43.22], [2.46, 10.85, 42.33], [0.02, 10.2, 41.93], [2.4, 8.48, 41.04], [1.18, 12.33, 40.72], [3.55, 10.59, 39.81], [1.1, 10.05, 39.49], [4.7, 12.72, 38.6], [2.26, 12.07, 38.2], [4.64, 10.35, 37.32], [2.19, 9.81, 36.99], [0.9, 12.46, 36.09], [3.34, 11.92, 35.76], [0.82, 10.2, 34.87], [3.27, 9.55, 34.47], [1.99, 12.22, 33.59], [4.43, 11.68, 33.26], [1.89, 9.91, 32.38], [4.32, 9.38, 32.0], [3.08, 12.03, 31.17], [0.64, 11.39, 30.76], [2.89, 9.69, 29.84], [0.48, 9.1, 29.57], [4.06, 11.7, 28.79], [1.63, 11.39, 28.25], [4.02, 9.53, 27.52], [0.64, 6.54, 49.23], [2.87, 4.68, 48.64], [0.4, 4.27, 48.15], [4.04, 6.91, 47.2], [1.63, 6.3, 46.92], [3.91, 4.61, 46.1], [2.69, 8.35, 45.65], [0.19, 6.63, 44.8], [2.62, 6.08, 44.42], [0.09, 4.33, 43.54], [3.75, 8.18, 43.22], [1.24, 6.46, 42.33], [3.69, 5.81, 41.93], [1.18, 4.09, 41.04], [4.84, 7.94, 40.72], [2.33, 6.2, 39.81], [4.77, 5.66, 39.49], [3.48, 8.33, 38.6], [1.04, 7.68, 38.2], [3.42, 5.96, 37.32], [0.97, 5.42, 36.99], [4.56, 8.07, 36.09], [2.12, 7.53, 35.76], [4.49, 5.81, 34.87], [2.05, 5.16, 34.47], [0.77, 7.83, 33.59], [3.2, 7.29, 33.26], [0.68, 5.54, 32.36], [3.12, 5.0, 32.01], [1.8, 7.66, 31.15], [4.25, 7.01, 30.7], [1.7, 5.28, 29.88], [4.15, 4.75, 29.54], [2.9, 7.36, 28.43], [0.43, 6.9, 28.28], [2.64, 5.0, 27.52]], "relaxed_positions_A": [[2.98, 2.51, 6.77], [4.62, 6.59, 8.83], [2.4, 2.22, 8.16], [3.55, 5.54, 8.37], [1.16, 1.14, 8.34], [1.74, 3.58, 8.95], [4.25, 8.09, 8.86], [1.18, 6.15, 9.2], [3.54, 1.76, 9.31], [2.33, 4.97, 9.34], [4.84, 0.84, 9.32], [2.95, 5.14, 10.82], [0.5, 0.66, 10.83], [0.0, 0.63, 12.37], [2.44, 5.02, 12.37], [3.66, 8.36, 12.44], [1.22, 3.97, 12.44], [1.92, 6.46, 12.87], [4.36, 2.07, 12.87], [1.22, 0.16, 13.31], [3.66, 4.56, 13.31], [2.44, 7.9, 13.38], [4.89, 3.5, 13.38], [2.97, 7.82, 14.9], [0.53, 3.43, 14.9], [0.0, 3.35, 16.43], [2.44, 7.74, 16.43], [3.66, 2.3, 16.5], [1.22, 6.69, 16.5], [1.92, 0.39, 16.93], [4.36, 4.78, 16.93], [1.22, 2.88, 17.37], [3.66, 7.27, 17.37], [2.44, 1.83, 17.44], [4.89, 6.22, 17.44], [2.97, 1.75, 18.96], [0.53, 6.14, 18.96], [0.0, 6.06, 20.49], [2.44, 1.67, 20.49], [3.66, 5.01, 20.55], [1.22, 0.62, 20.55], [1.92, 3.11, 20.99], [4.36, 7.5, 20.99], [1.22, 5.6, 21.43], [3.68, 1.2, 21.44], [2.44, 4.56, 21.52], [0.02, 0.13, 21.5], [2.93, 4.62, 23.07], [0.65, 17.38, 22.95], [0.11, 17.43, 24.47], [2.84, 4.32, 24.65], [4.11, 7.48, 25.04], [1.83, 3.06, 24.84], [2.44, 5.55, 25.67], [4.56, 1.42, 24.6], [1.73, 8.15, 25.2], [4.31, 3.93, 25.2], [2.83, 7.32, 26.12], [0.37, 2.64, 25.37], [0.46, 2.07, 26.9], [2.98, 11.3, 6.77], [4.62, 15.37, 8.83], [2.4, 11.0, 8.16], [3.55, 14.32, 8.37], [1.16, 9.92, 8.34], [1.74, 12.36, 8.95], [4.25, 16.88, 8.86], [1.18, 14.93, 9.2], [3.54, 10.54, 9.31], [2.33, 13.75, 9.34], [4.84, 9.63, 9.32], [2.95, 13.92, 10.82], [0.5, 9.44, 10.83], [0.0, 9.41, 12.37], [2.44, 13.8, 12.37], [3.66, 17.14, 12.44], [1.22, 12.75, 12.44], [1.92, 15.24, 12.87], [4.36, 10.85, 12.87], [1.22, 8.95, 13.31], [3.66, 13.34, 13.31], [2.44, 16.68, 13.38], [4.89, 12.29, 13.38], [2.97, 16.6, 14.9], [0.53, 12.21, 14.9], [0.0, 12.13, 16.43], [2.44, 16.52, 16.43], [3.66, 11.08, 16.5], [1.22, 15.47, 16.5], [1.92, 9.18, 16.93], [4.36, 13.57, 16.93], [1.22, 11.66, 17.37], [3.66, 16.06, 17.37], [2.44, 10.61, 17.44], [4.89, 15.0, 17.44], [2.97, 10.53, 18.96], [0.53, 14.93, 18.96], [0.0, 14.85, 20.49], [2.44, 10.46, 20.49], [3.66, 13.8, 20.55], [1.22, 9.4, 20.55], [1.92, 11.89, 20.99], [4.36, 16.28, 20.99], [1.22, 14.38, 21.42], [3.67, 10.0, 21.43], [2.44, 13.34, 21.47], [4.88, 8.94, 21.52], [3.01, 13.28, 22.96], [0.42, 8.9, 23.08], [0.31, 8.6, 24.67], [2.29, 13.1, 24.38], [3.76, 16.43, 24.71], [0.96, 12.17, 24.16], [1.91, 14.56, 24.97], [4.76, 10.03, 25.46], [1.36, 17.16, 25.52], [3.37, 12.28, 25.27], [2.56, 15.9, 25.73], [4.86, 11.69, 25.36], [0.7, 12.32, 26.68], [4.3, 2.17, 49.31], [1.64, 0.31, 48.72], [4.06, 17.47, 48.23], [2.81, 2.54, 47.28], [0.4, 1.93, 46.99], [2.68, 0.24, 46.18], [1.46, 3.98, 45.73], [3.84, 2.26, 44.88], [1.39, 1.71, 44.5], [3.75, 17.53, 43.62], [2.52, 3.81, 43.29], [0.01, 2.09, 42.41], [2.46, 1.44, 42.01], [4.84, 17.28, 41.12], [3.61, 3.57, 40.8], [1.1, 1.83, 39.89], [3.54, 1.29, 39.57], [2.25, 3.96, 38.68], [4.69, 3.31, 38.28], [2.19, 1.59, 37.39], [4.63, 1.05, 37.07], [3.34, 3.7, 36.16], [0.89, 3.16, 35.84], [3.26, 1.44, 34.95], [0.82, 0.79, 34.55], [4.43, 3.46, 33.66], [1.98, 2.92, 33.34], [4.34, 1.18, 32.42], [1.89, 0.62, 32.09], [0.6, 3.3, 31.22], [3.04, 2.65, 30.81], [0.47, 0.94, 29.96], [2.93, 0.36, 29.57], [1.69, 3.02, 28.78], [4.05, 2.51, 28.34], [1.35, 0.52, 27.59], [3.08, 15.34, 49.31], [0.42, 13.48, 48.72], [2.84, 13.08, 48.23], [1.59, 15.71, 47.28], [4.06, 15.1, 46.99], [1.46, 13.42, 46.18], [0.24, 17.16, 45.73], [2.62, 15.43, 44.88], [0.17, 14.88, 44.5], [2.53, 13.14, 43.62], [1.3, 16.99, 43.29], [3.68, 15.26, 42.41], [1.24, 14.62, 42.01], [3.62, 12.89, 41.12], [2.39, 16.74, 40.8], [4.76, 15.01, 39.89], [2.32, 14.47, 39.57], [1.03, 17.13, 38.68], [3.47, 16.49, 38.28], [0.97, 14.76, 37.39], [3.41, 14.22, 37.07], [2.11, 16.88, 36.16], [4.55, 16.34, 35.84], [2.04, 14.61, 34.95], [4.49, 13.97, 34.55], [3.2, 16.63, 33.66], [0.75, 16.09, 33.34], [3.11, 14.36, 32.46], [0.65, 13.81, 32.09], [4.28, 16.47, 31.24], [1.86, 15.81, 30.79], [4.07, 14.12, 29.96], [1.67, 13.51, 29.73], [0.42, 16.11, 28.82], [2.88, 15.72, 28.17], [0.4, 13.85, 27.71], [1.85, 10.95, 49.31], [4.09, 9.09, 48.72], [1.62, 8.69, 48.23], [0.37, 11.32, 47.28], [2.84, 10.71, 46.99], [0.23, 9.03, 46.18], [3.9, 12.77, 45.73], [1.4, 11.04, 44.88], [3.84, 10.49, 44.5], [1.31, 8.74, 43.62], [0.08, 12.59, 43.29], [2.45, 10.87, 42.41], [0.01, 10.22, 42.01], [2.4, 8.5, 41.12], [1.17, 12.35, 40.8], [3.54, 10.62, 39.89], [1.09, 10.07, 39.57], [4.69, 12.74, 38.68], [2.25, 12.1, 38.28], [4.63, 10.37, 37.39], [2.18, 9.83, 37.07], [0.89, 12.49, 36.16], [3.33, 11.94, 35.84], [0.82, 10.22, 34.95], [3.26, 9.57, 34.55], [1.98, 12.24, 33.66], [4.42, 11.7, 33.34], [1.89, 9.94, 32.45], [4.32, 9.39, 32.09], [3.04, 12.06, 31.25], [0.61, 11.4, 30.84], [2.88, 9.71, 29.95], [0.47, 9.13, 29.64], [4.03, 11.76, 28.87], [1.6, 11.4, 28.31], [3.98, 9.56, 27.65], [0.63, 6.56, 49.31], [2.86, 4.7, 48.72], [0.4, 4.3, 48.23], [4.03, 6.93, 47.28], [1.62, 6.32, 46.99], [3.9, 4.64, 46.18], [2.68, 8.38, 45.73], [0.18, 6.65, 44.88], [2.62, 6.1, 44.5], [0.09, 4.35, 43.62], [3.74, 8.2, 43.29], [1.23, 6.48, 42.41], [3.68, 5.83, 42.01], [1.18, 4.11, 41.12], [4.83, 7.96, 40.8], [2.32, 6.22, 39.89], [4.76, 5.68, 39.57], [3.47, 8.35, 38.68], [1.03, 7.7, 38.28], [3.41, 5.98, 37.39], [0.96, 5.44, 37.07], [4.56, 8.1, 36.16], [2.11, 7.55, 35.84], [4.48, 5.83, 34.95], [2.04, 5.18, 34.55], [0.76, 7.85, 33.66], [3.2, 7.31, 33.34], [0.67, 5.57, 32.42], [3.12, 5.03, 32.09], [1.77, 7.68, 31.23], [4.23, 7.04, 30.76], [1.72, 5.31, 29.94], [4.17, 4.78, 29.62], [2.91, 7.42, 28.44], [0.44, 6.91, 28.32], [2.7, 5.04, 27.59]], "largest_force_eV_per_A": 0.05}, "notes_on_the_results": {"warnings": ["Alone, the slab of SiO₂ has states deep in its gap, as a face that isn't fully reconstructed does. Its bare levels, the dipole and the work may therefore be far from a real surface's, and so may the line-up where the crystals hardly bond.", "Alone, the slab of RuAl₂ has states deep in its gap, as a face that isn't fully reconstructed does. Its bare levels, the dipole and the work may therefore be far from a real surface's, and so may the line-up where the crystals hardly bond.", "The joined cell has next to no gap in r²SCAN, so the offsets depend on how the states there are filled.", "Alone, the slab of SiO₂ has rearranged, moving an atom of Si by 2.1 Å. Its bare levels are that slab's, and the work is measured against it.", "The method joins the film to the table's slab again only where under 0.5 J/m² of work is left, so this joined cell is the search's own, and may not be the lowest. A lower one would have a higher work, and could have another line-up and dipole.", "The comparison with measurements had each search's own bare slabs and joined cell, so it doesn't test a work that is found this way.", "The comparison with measurements had no search of the whole zone, and took every spin–orbit shift from r²SCAN, so it doesn't test how the edges of RuAl₂ are found here."]}, "run_times": ["structure search with the learned potential PET-MAD and D3 (264 atoms): 1,002 s on 16 vCPUs (Intel Xeon).", "r²SCAN+rVV10 potentials and edges of a bulk crystal in our DFT code, 2 runs (6 atoms): 6 s each on 16 vCPUs (AMD EPYC).", "HSE06 band edges of a bulk crystal in our DFT code, 2 runs (6 atoms): 8 to 12 s each on 16 vCPUs (AMD EPYC, Intel Xeon).", "r²SCAN+rVV10 relaxation of a slab in our DFT code, 5 runs (120 to 264 atoms): 253 to 2,550 s each on 16 vCPUs (AMD EPYC, Intel Xeon).", "r²SCAN+rVV10 single point of a slab in our DFT code, 5 runs (120 to 264 atoms): 63 to 393 s each on 16 vCPUs (AMD EPYC, Intel Xeon).", "r²SCAN+rVV10 single point of the table's slab in our DFT code (120 atoms): 68 s on 16 vCPUs (Intel Xeon).", "HSE06 band edges of SiO₂, at listed points and over the zone, in our DFT code (6 atoms): 9 s on 16 vCPUs (AMD EPYC).", "HSE06 band edges of RuAl₂, at listed points and over the zone, in our DFT code (6 atoms): 12 s on 16 vCPUs (AMD EPYC).", "HSE06 band edges of RuAl₂ over the zone, without and with spin–orbit coupling, each started from r²SCAN, in our DFT code (6 atoms): 139 s on 16 vCPUs (Intel Xeon)."]}